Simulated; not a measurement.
{"step": "SiH2* → SiH* + H*", "face": "CoSi₂(111)", "method": "r²SCAN+rVV10 single points in two plane-wave PAW programs, our DFT code and VASP 6.6.1 (at 600 eV, mostly on its GW or hard potentials, with real-space projectors and from a rough start in RPBE), on a saddle and the minima on its two sides, as rev-vdW-DF2 made them from a learned potential's path. They share the slab of 108 atoms, the k-mesh and the smearing. Both values are without spin, so that they can be compared. rev-vdW-DF2 found no moment at the saddle, though r²SCAN may have a lower, magnetic state. The minima needn't be the lowest states of the reactants and products, and a star marks what is adsorbed. This tests the programs, and says nothing of the functional's own error.", "bonded": {"before": "Si to 1 Co and 2 Si", "top": "Si to 1 Co and 3 Si; H to 1 Si", "after": "Si to 1 Co and 2 Si; H to 1 Si"}, "top_above_the_minimum_before_it_eV": {"our DFT code": 0.911, "VASP": 0.913, "difference": "0.002 eV, 0.2% of their mean size"}, "top_above_the_minimum_after_it_eV": {"our DFT code": 0.181, "VASP": 0.188, "difference": "0.007 eV, 3.8% of their mean size"}, "run_times": ["r²SCAN+rVV10 single point on a slab in our DFT code, with a search for lower electronic states, 3 runs (111 atoms): 176 to 234 s each on 16 vCPUs (AMD EPYC)."]}